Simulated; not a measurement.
{"series": "Adsorption of ammonia and the primary amines, RNH2, on bare anatase TiO₂(101)", "what_changes": "the group R", "about": "These values are gathered from the members' own records, and the series may have further members that aren't given here. A pair of members is compared in the methods that have both. The methods disagree on it if two put it in opposite orders, each by more than any stated margin, and it's otherwise too close to tell if one is within that margin. Signs are counted likewise. A percentage is null where the mean size is within the margin. Agreement between methods doesn't show that they're right.", "quantities": [{"quantity": "adsorption energy, in eV", "methods_and_checks": ["Plane-wave PAW DFT, with one adsorbate in a periodic slab's cell. A learned potential proposed the poses, r²SCAN+rVV10 relaxed the best, and the other functionals took its lowest structure, which they relaxed again on metals and left as it was elsewhere, so another form may be lower in them. Each value is for the lowest structure found in which the adsorbate stays whole, counted from the clean slab and the free adsorbate, and is negative for binding. A member that reacted in every start, or in effect in its lowest structure, is missing. Reactions weren't searched for and no barrier was calculated, so a member with no remark on a lower product may be only metastable too. Members can also differ in their cell, as each one's coverage shows, and unlike surfaces in their slab's thickness and in how fully they're ended."], "members": [{"member": "NH3", "note": "0.9 per nm²; N bonded to the surface's Ti at 2.27 Å", "r²SCAN+rVV10": -1.3, "rev-vdW-DF2": -1.16, "RPBE-D3": -1.13, "HSE06-D3": -1.27, "ωB97M-V": -1.28}, {"member": "MeNH2", "note": "0.9 per nm²; N bonded to the surface's Ti at 2.25 Å", "r²SCAN+rVV10": -1.47, "rev-vdW-DF2": -1.32, "RPBE-D3": -1.3, "HSE06-D3": -1.46, "ωB97M-V": -1.48}, {"member": "EtNH2", "note": "0.9 per nm²; N bonded to the surface's Ti at 2.27 Å", "r²SCAN+rVV10": -1.52, "rev-vdW-DF2": -1.36, "RPBE-D3": -1.39, "HSE06-D3": -1.54, "ωB97M-V": -1.53}, {"member": "tBuNH2", "note": "0.9 per nm²; N bonded to the surface's Ti at 2.28 Å, hydrogen-bonded", "r²SCAN+rVV10": -1.57, "rev-vdW-DF2": -1.4, "RPBE-D3": -1.47, "HSE06-D3": -1.63, "ωB97M-V": -1.59}, {"member": "aniline", "note": "0.9 per nm²; N bonded to the surface's Ti at 2.34 Å", "r²SCAN+rVV10": -1.46, "rev-vdW-DF2": -1.26, "RPBE-D3": -1.33, "HSE06-D3": -1.58, "ωB97M-V": -1.55}], "agreement": {"margin": 0.05, "all methods": {"on_each_member's_sign": {"agree": 5, "disagree": 0}, "on_each_pair's_order": {"agree": 5, "disagree": 1, "too_close_to_tell": 4}}, "rev-vdW-DF2 against r²SCAN+rVV10": {"on_each_member's_sign": {"agree": 5, "disagree": 0}, "on_each_pair's_order": {"agree": 7, "disagree": 0, "too_close_to_tell": 3}, "mean_difference": 0.164, "mean_absolute_difference_as_percent_of_the_mean_size": 11.2, "mean_absolute_difference_in_changes_between_members_as_percent_of_their_mean_size": 23.3}, "RPBE-D3 against r²SCAN+rVV10": {"on_each_member's_sign": {"agree": 5, "disagree": 0}, "on_each_pair's_order": {"agree": 7, "disagree": 0, "too_close_to_tell": 3}, "mean_difference": 0.14, "mean_absolute_difference_as_percent_of_the_mean_size": 9.6, "mean_absolute_difference_in_changes_between_members_as_percent_of_their_mean_size": 30.0}, "HSE06-D3 against r²SCAN+rVV10": {"on_each_member's_sign": {"agree": 5, "disagree": 0}, "on_each_pair's_order": {"agree": 5, "disagree": 0, "too_close_to_tell": 5}, "mean_difference": -0.032, "mean_absolute_difference_as_percent_of_the_mean_size": 3.3, "mean_absolute_difference_in_changes_between_members_as_percent_of_their_mean_size": 61.7}, "ωB97M-V against r²SCAN+rVV10": {"on_each_member's_sign": {"agree": 5, "disagree": 0}, "on_each_pair's_order": {"agree": 5, "disagree": 0, "too_close_to_tell": 5}, "mean_difference": -0.022, "mean_absolute_difference_as_percent_of_the_mean_size": 2.0, "mean_absolute_difference_in_changes_between_members_as_percent_of_their_mean_size": 38.3}}}]}